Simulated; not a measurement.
{"property": "how strain changes a point defect's energies", "host": "wurtzite AlN", "formula": "AlN", "defect": "Be on a site of Al paired with Ca on a site of Al", "symbol": "Be_Al–Ca_Al", "method": "Plane-wave PAW DFT, in a supercell of 300 sites with one k-point at Γ, Gaussian smearing of 0.01 eV and no symmetry, at 0 K and without vibrations, dispersion or spin–orbit coupling. Each charge starts from its own lowest site, structure and spin, which a search of many sites, rebonded shapes and random moves had found in r²SCAN and HSE06, without strain and with an older build. HSE06 relaxed the atoms to 0.005 eV/Å without strain, and to 0.01 at each strain of the series. DD-r²SCAN and r²SCAN each moved the atoms again, without strain. Each method has its own lattice and elastic constants, and its cutoff's middle is 510 eV in HSE06, 570 eV in DD-r²SCAN and 570 eV in r²SCAN. DD-r²SCAN is a dielectric-dependent global hybrid on r²SCAN, whose 23.6% of exact exchange is the inverse of r²SCAN's optical permittivity. G₀W₀ gives only the slope of the host's gap, on r²SCAN's orbitals and lattice and among 6×6×2 k-points, and warned that its gap or screening isn't converged. Each relaxed cell was searched for lower electronic states, with an open shell's net spin held. A strained one starts from the unstrained structure and magnetic order, so another form may come lower under strain. Dipoles come from the stress less the perfect supercell's, averaged over the defect's own symmetry. Charged formation energies have Kumagai and Oba's correction, with r²SCAN's static permittivity and its slope in the strain. Their dipoles take the band edge's own slope, in place of the program's estimated offset.", "known_error": "Against measurements, and as a share of their mean size, HSE06 missed the volumes of 12 dopants in Si, Ge, GaAs and diamond by 20% on average, the pressure shifts of 16 levels in Si, Ge, GaAs and InP by 19%, and the traceless dipoles of 6 defects in Si and diamond by 26%, with every clear sign right. Most of those levels' shifts are largely the band's own. No other host was checked, and so no oxide or nitride.", "definitions": "Strain and stress are positive in tension. The conventional cell's a lies along x and its b in the plane of x and y, and tensors are listed as xx, yy, zz, yz, xz and xy. The elastic dipole is minus the formation energy's slope in the strain, with the atoms' chemical potentials fixed. The relaxation volume is that energy's slope in the pressure, where 1 Å³ is 6.24 meV/GPa. It's the crystal's change of volume at a fixed number of sites. An atom's listed neighbours are only its nearest, and may leave out bonds that are over about a tenth longer. A charged defect's values depend on where its electrons go, and have the Fermi level tied to the valence band's top unless they name the conduction band. Where a strain splits either edge, dipoles and slopes take its mean, while the series takes the highest valence state and the lowest conduction one. Under biaxial strain the crystal is a film on the named plane with a free face, and under uniaxial stress a bar along the named direction with free sides, both by linear elasticity. Slopes are for the printed orientation under each equivalent plane or direction. The series takes at each sign the one that lowers the energy most, as if the defect could turn. Each charge is oriented and turned by itself, so the difference of two charges' printed slopes needn't be a level's. The values hold only for the printed form and its copies under the host's symmetry. Any form on an unlike site or along an unlike bond (basal instead of along c, or the reverse) wasn't strained, though it can lie close in energy and have slopes of the other sign.", "notes": ["At the charge -2: In the search this pair lay above its separated parts at every Fermi level, so it isn't bound, and would last only while they can't move.", "By the search it can also take the charge +1 and +2, at which it wasn't strained."], "host_crystal": {"space_group": "P6_3mc", "a_b_c_Å": {"HSE06": [3.105, 3.105, 4.968], "DD-r²SCAN": [3.094, 3.094, 4.951], "r²SCAN": [3.107, 3.107, 4.979]}, "volume_per_atom_Å3": {"HSE06": 10.37, "DD-r²SCAN": 10.26, "r²SCAN": 10.41}, "bulk_modulus_GPa": {"HSE06": 212, "DD-r²SCAN": 220, "r²SCAN": 210}, "elastic_constants_in_HSE06_GPa": {"C11": 406, "C12": 140, "C13": 110, "C33": 381, "C44": 123, "C66": 133}, "band_gap_eV": {"HSE06": 5.62, "DD-r²SCAN": 6.79, "r²SCAN": 4.91}, "gap_under_pressure_meV_per_GPa": {"HSE06": 43.7, "DD-r²SCAN": 43.8, "r²SCAN": 42.1, "G₀W₀": 47.5}, "dipole_to_add_per_unit_charge_for_the_conduction_band_in_HSE06_eV": [12.2, 12.2, 4.4, 0.0, 0.0, 0.0]}, "states": [{"charge": 0, "net_spin_μB": 0, "structure_in_HSE06": {"point_group_within_0.1_Å": "1", "in_words": "One Ca has 4 N at 2.19 to 2.40 Å, 1 Be at 2.90 Å and 6 Al at 2.97 to 3.12 Å, and lies 0.34 Å from a site of Al, which in the perfect crystal has 4 neighbours at a mean 1.89 Å. One Be has 4 N at 1.72 to 1.76 Å, and lies 0.26 Å from a site of Al, which in the perfect crystal has 4 neighbours at a mean 1.89 Å. One N lies between the sites, with 1 N at 1.62 Å, 1 Be at 1.72 Å and 2 Al at 1.99 to 2.01 Å. A site of N, which in the perfect crystal has 4 neighbours at a mean 1.89 Å, is empty, with 1 Ca at 1.55 Å, 2 Al at 1.99 to 2.03 Å and 1 Be at 2.09 Å from its middle. The host's other largest moves are N by 0.66 Å.", "nearest_atoms_Å": ["Be 1.31 0.67 0.48", "N 0.56 -0.61 -0.40", "Ca -1.56 0.36 0.19", "N 2.17 -0.59 -0.39", "N 1.24 0.51 2.20", "N 1.24 2.24 -0.23", "Al -0.14 -2.32 0.33", "Al -0.14 -0.46 -2.29", "N -1.84 2.48 -0.32", "N -3.56 -0.52 -0.32", "N -1.83 0.47 2.43", "Al -0.29 3.21 0.33", "Al -0.27 -0.41 2.86", "Al -1.84 2.31 -2.15", "Al -3.43 -0.45 -2.15"]}, "Bader_charges_and_volumes_in_HSE06": "Ca +1.46 e and 11.4 Å³; Be +1.70 e and 1.7 Å³; N -1.63 e and 13.7 Å³; the perfect host's Al +2.48 e and 3.7 Å³; the perfect host's N -2.48 e and 17.0 Å³", "elastic_dipole_eV": {"HSE06": [0.3, 15.1, 9.1, 2.6, -1.6, -2.0], "DD-r²SCAN": [0.1, 15.6, 9.4, 2.7, -1.9, -2.3], "r²SCAN": [-0.1, 14.9, 9.1, 2.5, -1.9, -2.3]}, "relaxation_volume_Å3": {"HSE06": 6.2, "DD-r²SCAN": 6.1, "r²SCAN": 6.1}, "slopes_of_the_formation_energy": {"meV_per_%_of_biaxial_strain": {"(0 0 1)": {"HSE06": -101, "DD-r²SCAN": -104, "r²SCAN": -98}}, "meV_per_%_of_strain_under_uniaxial_stress": {"[1 0 0]": {"HSE06": 59, "DD-r²SCAN": 62, "r²SCAN": 61}, "[1 1 0]": {"HSE06": -61, "DD-r²SCAN": -61, "r²SCAN": -58}, "[0 1 0]": {"HSE06": -106, "DD-r²SCAN": -113, "r²SCAN": -109}}}}, {"charge": -1, "net_spin_μB": 1, "structure_in_HSE06": {"point_group_within_0.04_Å": "1", "in_words": "One Ca has 4 N at 2.18 to 2.24 Å and 6 Al at 3.04 to 3.11 Å, and lies 0.19 Å from a site of Al, which in the perfect crystal has 4 neighbours at a mean 1.89 Å. One Be has 4 N at 1.79 to 1.82 Å, and lies on a site of Al, which in the perfect crystal has 4 neighbours at a mean 1.89 Å. The host's other largest moves are N by 0.51 Å. The largest moments, in μB, are 0.66 on N.", "nearest_atoms_Å": ["Be 1.52 0.03 0.07", "Ca -1.52 -0.03 -0.07", "N 0.33 -1.06 -0.69", "N 2.94 -0.88 -0.56", "N 1.41 0.00 1.87", "N 1.40 1.74 -0.55", "N -1.69 2.06 -0.65", "N -3.43 -1.00 -0.64", "N -1.68 0.00 2.16", "Al -0.04 -0.92 -2.57", "Al -1.68 1.86 -2.48", "Al -0.10 -0.88 2.55", "Al -0.11 2.73 0.01", "Al -3.28 -0.92 -2.47", "Al -0.07 -2.77 0.04"]}, "Bader_charges_and_volumes_in_HSE06": "Ca +1.45 e and 11.1 Å³; Be +1.72 e and 1.7 Å³", "elastic_dipole_eV": {"HSE06": [13.3, 15.1, 2.2, 0.5, -1.3, -0.8], "DD-r²SCAN": [14.3, 15.8, 2.6, 0.5, -1.3, -0.8], "r²SCAN": [13.0, 15.0, 2.0, 0.5, -1.4, -0.9]}, "relaxation_volume_Å3": {"HSE06": 7.3, "DD-r²SCAN": 7.5, "r²SCAN": 7.3}, "relaxation_volume_with_the_Fermi_level_at_the_conduction_band_Å3": {"HSE06": 0.3, "DD-r²SCAN": 0.5, "r²SCAN": 0.5}, "slopes_of_the_formation_energy": {"meV_per_%_of_biaxial_strain": {"(0 0 1)": {"HSE06": -271, "DD-r²SCAN": -287, "r²SCAN": -270}}, "meV_per_%_of_strain_under_uniaxial_stress": {"[1 0 0]": {"HSE06": -84, "DD-r²SCAN": -92, "r²SCAN": -83}, "[1 1 0]": {"HSE06": -93, "DD-r²SCAN": -98, "r²SCAN": -93}, "[0 1 0]": {"HSE06": -111, "DD-r²SCAN": -116, "r²SCAN": -112}}}}, {"charge": -2, "net_spin_μB": 0, "structure_in_HSE06": {"point_group_within_0.1_Å": "m", "in_words": "One Be has 4 N at 1.76 to 1.88 Å, and lies on a site of Al, which in the perfect crystal has 4 neighbours at a mean 1.89 Å. One Ca has 4 N at 2.19 to 2.24 Å and 7 Al at 3.07 to 3.16 Å, and lies on a site of Al, which in the perfect crystal has 4 neighbours at a mean 1.89 Å. The host's other largest moves are N by 0.44 Å and N by 0.34 Å.", "nearest_atoms_Å": ["Be -0.74 0.43 1.25", "Ca 0.74 -0.43 -1.25", "N 0.76 -0.44 0.98", "N -0.80 0.46 3.04", "N -2.25 -0.44 0.56", "N -0.74 2.17 0.56", "N -1.02 0.59 -2.07", "N 0.80 -2.51 -2.02", "N 2.58 0.56 -2.02", "Al 2.35 0.44 1.21", "Al 0.79 -2.26 1.21", "Al -2.34 -0.42 -1.33", "Al -0.80 2.24 -1.33", "Al -0.75 -3.20 -1.36", "Al 2.40 2.25 -1.36", "Al -0.80 0.46 -3.87"]}, "Bader_charges_and_volumes_in_HSE06": "Be +1.72 e and 1.7 Å³; Ca +1.44 e and 11.2 Å³", "elastic_dipole_eV": {"HSE06": [20.6, 20.6, -3.0, -0.4, 0.6, 0.0], "DD-r²SCAN": [21.6, 21.6, -2.7, -0.4, 0.7, 0.0], "r²SCAN": [20.4, 20.3, -3.4, -0.4, 0.7, 0.0]}, "relaxation_volume_Å3": {"HSE06": 8.9, "DD-r²SCAN": 9.0, "r²SCAN": 8.7}, "relaxation_volume_with_the_Fermi_level_at_the_conduction_band_Å3": {"HSE06": -5.1, "DD-r²SCAN": -5.0, "r²SCAN": -4.8}, "slopes_of_the_formation_energy": {"meV_per_%_of_biaxial_strain": {"(0 0 1)": {"HSE06": -429, "DD-r²SCAN": -447, "r²SCAN": -426}}, "meV_per_%_of_strain_under_uniaxial_stress": {"[1 0 0], [1 1 0], [0 1 0]": {"HSE06": -152, "DD-r²SCAN": -159, "r²SCAN": -152}}}}], "levels": [{"transition": "(0/-1)", "above_the_valence_band_eV": {"HSE06": 1.03, "DD-r²SCAN": 1.25, "r²SCAN": 0.25}, "growth_of_its_distance_from_the_valence_band_meV_per_GPa": {"HSE06": 7, "DD-r²SCAN": 9, "r²SCAN": 7}, "growth_of_its_distance_from_the_conduction_band_meV_per_GPa": {"HSE06": 37, "DD-r²SCAN": 35, "r²SCAN": 35}}, {"transition": "(-1/-2)", "notes": ["These charges' lowest forms are different centres, on unlike sites, along unlike axes or with their parts exchanged. So this level and its shifts hold only if the defect can move from one to the other."], "above_the_valence_band_eV": {"HSE06": 2.05, "DD-r²SCAN": 2.64, "r²SCAN": 1.58}, "growth_of_its_distance_from_the_valence_band_meV_per_GPa": {"HSE06": 10, "DD-r²SCAN": 9, "r²SCAN": 9}, "growth_of_its_distance_from_the_conduction_band_meV_per_GPa": {"HSE06": 34, "DD-r²SCAN": 35, "r²SCAN": 33}}], "agreement_of_the_methods": "Each of the defect's volumes and slopes has 3 methods. Of the 18 that aren't close to zero, they agree on every sign, and their range is a median 5% of the largest size. They agree on the order of the charges' volumes.", "series_in_HSE06": {"hydrostatic_pressure": {"volume_change_%": [-1.5, 0.0, 1.5], "pressure_GPa": [3.27, 0.0, -3.08], "band_gap_eV": [5.761, 5.623, 5.485], "charge_0": {"change_in_formation_energy_meV": [116, 0, -130], "mean_distance_from_Ca_to_its_4_nearest_N_Å": [2.263, 2.273, 2.283], "mean_distance_from_Be_to_its_4_nearest_N_Å": [1.723, 1.733, 1.743]}, "charge_-1": {"change_in_formation_energy_meV": [143, 0, -147], "mean_distance_from_Ca_to_its_4_nearest_N_Å": [2.198, 2.209, 2.221], "mean_distance_from_Be_to_its_4_nearest_N_Å": [1.788, 1.801, 1.815]}, "charge_-2": {"change_in_formation_energy_meV": [170, 0, -176], "mean_distance_from_Be_to_its_4_nearest_N_Å": [1.811, 1.824, 1.838], "mean_distance_from_Ca_to_its_4_nearest_N_Å": [2.206, 2.217, 2.228]}, "(0/-1)_above_the_valence_band_eV": [1.052, 1.026, 1.009], "(-1/-2)_between_different_centres_above_the_valence_band_eV": [2.079, 2.052, 2.023]}, "biaxial_strain_on_(0 0 1)": {"strain_%": [-2.0, -1.0, 0.0, 1.0, 2.0], "stress_GPa": [-10.51, -5.05, 0.0, 4.65, 8.92], "volume_change_per_unit_strain": 1.42, "band_gap_eV": [6.014, 5.84, 5.623, 5.405, 5.189], "rise_of_the_valence_top_beyond_its_mean_slope_meV": [28, -2, 0, -4, -15], "charge_0": {"change_in_formation_energy_meV": [115, 80, 0, -121, -275], "mean_distance_from_Ca_to_its_4_nearest_N_Å": [2.251, 2.262, 2.273, 2.285, 2.299], "mean_distance_from_Be_to_its_4_nearest_N_Å": [1.72, 1.726, 1.733, 1.74, 1.748]}, "charge_-1": {"change_in_formation_energy_meV": [474, 264, 0, -276, -559], "mean_distance_from_Ca_to_its_4_nearest_N_Å": [2.185, 2.197, 2.209, 2.223, 2.237], "mean_distance_from_Be_to_its_4_nearest_N_Å": [1.779, 1.79, 1.801, 1.814, 1.826]}, "charge_-2": {"change_in_formation_energy_meV": [755, 422, 0, -431, -869], "mean_distance_from_Be_to_its_4_nearest_N_Å": [1.796, 1.81, 1.824, 1.839, 1.855], "mean_distance_from_Ca_to_its_4_nearest_N_Å": [2.194, 2.205, 2.217, 2.229, 2.243]}, "(0/-1)_above_the_valence_band_eV": [1.385, 1.21, 1.026, 0.871, 0.742], "(-1/-2)_between_different_centres_above_the_valence_band_eV": [2.333, 2.21, 2.052, 1.896, 1.742]}, "uniaxial_stress_along_[1 0 0]_unless_another_is_named": {"strain_%": [-1.0, 0.0, 1.0], "stress_GPa": [-3.53, 0.0, 3.35], "volume_change_per_unit_strain": 0.51, "band_gap_eV": [5.698, 5.623, 5.544], "charge_0": {"direction": ["[1 0 0]", null, "[0 1 0]"], "change_in_formation_energy_meV": [-70, 0, -110], "mean_distance_from_Ca_to_its_4_nearest_N_Å": [2.269, 2.273, 2.281], "mean_distance_from_Be_to_its_4_nearest_N_Å": [1.734, 1.733, 1.738]}, "charge_-1": {"direction": ["[1 0 0]", null, "[0 1 0]"], "change_in_formation_energy_meV": [78, 0, -116], "mean_distance_from_Ca_to_its_4_nearest_N_Å": [2.205, 2.209, 2.215], "mean_distance_from_Be_to_its_4_nearest_N_Å": [1.798, 1.801, 1.806]}, "charge_-2": {"direction": ["[1 1 0]", null, "[1 0 0]"], "change_in_formation_energy_meV": [147, 0, -156], "mean_distance_from_Be_to_its_4_nearest_N_Å": [1.818, 1.824, 1.829], "mean_distance_from_Ca_to_its_4_nearest_N_Å": [2.213, 2.217, 2.221]}, "(0/-1)_above_the_valence_band_eV": [1.174, 1.026, 1.02], "(-1/-2)_between_different_centres_above_the_valence_band_eV": [2.121, 2.052, 2.011]}}, "run_times": ["HSE06 relaxation and search for lower states of the perfect supercell, in the DFT code (300 atoms): 30 s on one H100.", "HSE06 relaxation and search for lower states, in the DFT code, 3 runs (300 atoms): 33 to 48 s each on one H100.", "HSE06 relaxations and searches for lower states under strain of the perfect supercell, in the DFT code, 5 runs (300 atoms): 50 to 97 s each on one H200.", "HSE06 relaxations and searches for lower states under strain, in the DFT code, 3 runs (300 atoms): 195 to 225 s each on one H100.", "DD-r²SCAN relaxation and search for lower states of the perfect supercell, in the DFT code (300 atoms): 43 s on one H200.", "DD-r²SCAN relaxation and search for lower states, in the DFT code, 3 runs (300 atoms): 42 to 45 s each on one H100.", "r²SCAN relaxation and search for lower states of the perfect supercell, in the DFT code (300 atoms): 66 s on 16 vCPUs (AMD EPYC).", "r²SCAN relaxation and search for lower states, in the DFT code, 3 runs (300 atoms): 155 to 212 s each on 16 vCPUs (AMD EPYC 9755, Intel Xeon 6975P-C)."]}